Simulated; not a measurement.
{"capacitor": "A film of tetragonal (P4₂/nmc) ZrO₂ (100), 8 cation planes thick, at the polar bulk's lattice, between Ru(0001) electrodes", "model": "It's a periodic stack at 0 K, which starts as one domain with abrupt, coherent interfaces, though the search may move their outermost anions. One slab of the electrode joins the film's top to the next image's bottom, which shorts the capacitor. The cell's area is 80.0 Å², each plane has 6 of the film's cations, and the electrodes are strained onto it. Below, the bulk is a crystal that is held at the film's lattice in the plane, and relaxed across it. Unless a change is named, the film starts stoichiometric, with each face ending in half of a plane of O, one for each outermost cation. The face's indices are those of the fluorite's cube, and the fourfold axis lies in the plane, along the polar bulk's long axis. Polarisation is counted from the cubic fluorite's, with every O kept between its two planes of cations.", "method": "Plane-wave PAW DFT in VASP 6.6.1 at 520 eV, with 3 irreducible k-points, Gaussian smearing of 0.15 eV and no spin. For each face the learned potential PET-MAD proposed structures, from a basin-hopping search of the registry and the outermost atoms' places, at one orientation of the electrode. Where it found several low ones, they were ranked by three DFT steps each, in a film of 6 cation planes whose middle was held as in the bulk. The whole stack's atoms and its third cell vector were then relaxed in r²SCAN+rVV10, with PET-MAD proposing the steps. Every other method is a single point on that structure. A barrier is the distance from the Fermi level to the film's band edge, extrapolated to its outermost cations along the straight line of the electrostatic potential at its middle's atoms, whose slope is the field. In a polar (001) fluorite that line is fitted with a tail from each face, which falls to 31% a plane, so its field is the one that the middle would have without the faces' distortions. r²SCAN+rVV10's edges are those of a crystal that repeats the film's middle, on a Γ-centred mesh and without spin–orbit coupling. Each other method's edges are those, moved by its difference from r²SCAN+rVV10 in the bulk. r²SCAN+rVV10, PBEsol, LDA and RPBE, whose gaps are too small, are each self-consistent in the whole stack, as is TASK, whose gap is wider. The values with HSE06's edges keep r²SCAN+rVV10's potential and Fermi level in the stack. The polarisation is the Berry phase of the crystal that repeats the middle, and the displacement field adds the electrons' response to the film's field, by PBEsol's optical permittivity. A layer's offset is null where it lacks a fifth or more of the bulk's anions. A contact is a pair within 1.2 times the sum of its covalent radii, and isn't a bond where anions lie between two metals.", "known_errors": "These ideal interfaces miss our marks against measured ones, which are rough, oxidised and full of defects. Our 52 barriers with HSE06's edges are a mean of 0.6 eV (28%) off, counting three that we couldn't calculate as wholly wrong, and their changes between electrodes 0.47 eV (94%), with 71% of signs right. In GaN the Fermi level always came out too near the valence band, by up to 1.2 eV. In our own tests, HSE06 in the whole stack differed from its edges alone by a mean of 0.15 eV, and by up to 0.7 (25%). An electrode twice as thick moved two stacks' barriers by up to 0.07 eV (3%), and Quantum ESPRESSO matched VASP's PBEsol barriers to a mean of 0.01 eV (under 1%). These energies have no measured values to be checked against. Faces of nearly the same energy can have very different barriers, and the search can miss a lower one. Between HfO₂, Hf₀.₅Zr₀.₅O₂ and ZrO₂ on one electrode, beyond the usual shift between those films, 30% of the barriers differed by over 0.25 eV (14% of their mean), and the worst by 2.5 eV, which can reverse the change on switching. So such a difference may come from the face that was found, and not from the film or electrode.", "numerical_checks": "The relaxation took 12 DFT points, and left a largest force of 0.017 eV/Å. A single point with spin ended with no moment over 0.05 µB. A finer k-mesh moves PBEsol's barriers by up to 0.007 eV (0.2% of its gap), and the voltage across the film from 0.209 to 0.214 V (by 2%).", "doubts": ["The electrode is strained by up to 5.5%.", "Some of these results are doubtful; see the notes after them."], "the_film's_bulk": {"lattice": "held at the film's in the plane", "atoms_in_its_cell": 12, "that_cell's_r²SCAN+rVV10_edges_A": [5.269, 5.059, 5.077], "angles_deg": [90.0, 90.0, 90.0], "gaps_eV": {"r²SCAN+rVV10": 4.65, "PBEsol": 4.06, "LDA": 4.02, "RPBE": 4.16, "TASK": 5.35, "HSE06": 5.77}, "the_polar_phase's_r²SCAN+rVV10_polarisation_across_the_film_uC_per_cm2": 54.3, "its_PBEsol_optical_permittivity": 5.43}, "the_electrodes": {"crystal": "hcp Ru", "face": "Ru(0001)", "r²SCAN+rVV10_bulk_a_b_c_A": [2.699, 2.699, 4.255], "principal_strains_to_fit_the_film_percent": [3.2, -5.5], "atomic_planes": 6, "atoms_in_its_first_plane": {"Ru": 13}}, "against_the_polar_film": {"about": "Both capacitors have the same atoms and the polar bulk's lattice in the plane, and each has its own lowest interfaces.", "this_film": "Its middle turned polar.", "the_polar_film": "It stays polar, with 109% of the bulk's polarisation across its middle.", "energy_over_the_polar_capacitor_meV_per_formula_unit": {"r²SCAN+rVV10": 41.0, "PBEsol": 34.0, "LDA": 31.0, "RPBE": 37.0, "the_methods_agree_in_sign": "yes", "PBEsol_on_a_finer_k-mesh": 34.0}, "the_same_for_the_bulk_crystals_in_that_plane_meV_per_formula_unit": {"r²SCAN+rVV10": 33.0, "PBEsol": 36.0, "LDA": 33.0, "RPBE": 43.0}}, "the_film": {"outcome": "Its middle turned polar.", "between_the_outermost_cation_planes_A": 17.62, "barriers_at_the_bottom_and_top_eV": {"HSE06's edges on r²SCAN+rVV10's line-up": {"for_electrons": [1.84, 2.07], "for_holes": [3.7, 3.47]}, "r²SCAN+rVV10": {"for_electrons": [1.41, 1.65], "for_holes": [3.0, 2.77]}, "PBEsol": {"for_electrons": [1.16, 1.37], "for_holes": [2.67, 2.46]}, "LDA": {"for_electrons": [1.11, 1.32], "for_holes": [2.68, 2.46]}, "RPBE": {"for_electrons": [1.21, 1.43], "for_holes": [2.71, 2.49]}, "TASK": {"for_electrons": [1.68, 1.95], "for_holes": [3.44, 3.17]}, "PBEsol_on_a_finer_k-mesh": {"for_electrons": [1.16, 1.37], "for_holes": [2.66, 2.45]}}, "upward_field_in_the_film_MV_per_cm": {"r²SCAN+rVV10": 1.3, "PBEsol": 1.2, "LDA": 1.2, "RPBE": 1.2, "TASK": 1.5}, "r²SCAN+rVV10_in_the_middle": {"upward_polarisation_of_its_structure_at_no_field_uC_per_cm2": 3.6, "upward_displacement_field_uC_per_cm2": 4.3, "strain_across_the_film_percent": -0.1}, "r²SCAN+rVV10_cation_planes_from_the_bottom": {"height_A": [0.0, 2.42, 5.12, 7.49, 10.2, 12.56, 15.27, 17.62], "cations'_offset_above_their_layer's_anions_A": [null, -0.05, 0.1, -0.07, 0.1, -0.07, 0.1, null], "that_offset_in_the_bulk_A": [0.0, 0.0, 0.0, 0.0, 0.0, 0.0, 0.0, 0.0], "states_at_the_Fermi_level_per_eV_and_cation": [0.087, 0.0038, 0.00033, 2.1e-05, 3.1e-05, 0.00048, 0.0054, 0.11], "nearest_phase_of_each_pair_of_neighbouring_layers": ["polar in the plane", "polar in the plane", "polar in the plane", "polar in the plane", "polar in the plane", "polar in the plane", "polar in the plane"], "cations'_mean_Bader_charge_e": [2.52, 2.68, 2.68, 2.68, 2.68, 2.68, 2.68, 2.49]}, "r²SCAN+rVV10_interfaces": {"bottom": {"outermost_cations_to_the_electrode's_first_plane_A": 2.95, "that_plane's_buckling_A": 0.24, "outermost_non-metals'_heights_beyond_those_cations_A": {"O": [0.93, 0.96, 1.02, 1.03, 1.04, 1.11]}, "contacts_from_the_film_to_the_electrode": [{"pair": "O–Ru", "per_nm2": 8.8, "shortest_and_mean_A": [1.99, 2.1]}, {"pair": "Zr–Ru", "per_nm2": 27.5, "shortest_and_mean_A": [2.78, 3.48]}], "the_film_is_reconstructed_here": "Its atoms under the outermost cations lie up to 0.8 Å from the bulk's sites.", "Bader_charge_of_the_electrode's_nearer_half_e_per_nm2": 0.52, "outermost_non-metals'_mean_Bader_charges_e": {"O": -1.21}, "search": "PET-MAD relaxed 192 structures, and DFT tried 4. In J/m² over the chosen one they had 0.01, 0.00, 0.01, 0.01 in r²SCAN+rVV10, roughly, and -0.02, 0.00, 0.02, 0.04 on PET-MAD."}, "top": {"outermost_cations_to_the_electrode's_first_plane_A": 2.81, "that_plane's_buckling_A": 0.16, "outermost_non-metals'_heights_beyond_those_cations_A": {"O": [0.64, 0.75, 0.84, 0.9, 0.91, 1.16]}, "contacts_from_the_film_to_the_electrode": [{"pair": "O–Ru", "per_nm2": 10.0, "shortest_and_mean_A": [1.97, 2.12]}, {"pair": "Zr–Ru", "per_nm2": 27.5, "shortest_and_mean_A": [2.87, 3.36]}], "the_film_is_reconstructed_here": "Its atoms under the outermost cations lie up to 0.8 Å from the bulk's sites.", "Bader_charge_of_the_electrode's_nearer_half_e_per_nm2": 0.16, "outermost_non-metals'_mean_Bader_charges_e": {"O": -1.19}, "search": "PET-MAD relaxed 192 structures, and DFT tried 4. In J/m² over the chosen one they had 0.03, 0.04, 0.00, 0.02 in r²SCAN+rVV10, roughly, and -0.02, -0.00, 0.00, 0.00 on PET-MAD."}}, "r²SCAN+rVV10_structure": {"formula": "O96Zr48Ru78", "cell_A": [[5.269, 5.059, 0.0], [-5.269, 10.118, 0.0], [-3.329, 0.35, 33.973]], "only_these_atoms_are_printed": "those from 0.7 Å inside the outermost cations' planes to 3.7 Å outside", "atoms_x_y_z_A": "Ru 1.54 6.02 -3.03; Ru 3.58 4.40 -3.03; Ru 1.92 8.75 -3.01; Ru -0.49 7.60 -3.00; Ru -0.92 4.88 -2.99; Ru -4.47 10.67 -2.97; Ru 1.12 3.27 -2.96; Ru 4.00 7.12 -2.96; Ru -2.13 11.76 -2.95; Ru 0.36 13.07 -2.92; Ru -2.92 6.41 -2.90; Ru -0.10 10.37 -2.90; Ru -2.49 9.10 -2.78; O -1.49 5.86 -1.11; O 1.46 6.12 -1.04; O 3.77 3.98 -1.03; O 1.68 8.91 -1.02; O 0.98 3.41 -0.96; O 4.20 6.72 -0.93; Zr 0.13 9.96 -0.16; Zr -2.48 7.45 -0.05; Zr 0.07 5.00 0.00; Zr 2.66 2.66 0.04; Zr 2.56 7.43 0.07; Zr 5.01 5.12 0.10; Zr -2.86 10.10 17.53; Zr 0.22 12.55 17.55; Zr 2.41 9.88 17.62; Zr 0.01 2.35 17.67; Zr 2.60 5.24 17.68; Zr 0.14 7.56 17.69; O 2.20 7.44 18.27; O 0.49 9.46 18.37; O 1.80 1.76 18.46; O -4.28 9.11 18.52; O 4.40 5.80 18.54; O -3.39 6.60 18.78; Ru 2.22 7.45 20.34; Ru -0.20 6.25 20.36; Ru -0.59 3.66 20.37; Ru 0.19 9.07 20.37; Ru 1.81 4.72 20.39; Ru -2.21 7.83 20.42; Ru 1.45 2.05 20.44; Ru -2.62 5.17 20.46; Ru -1.82 10.59 20.46; Ru 0.58 11.75 20.47; Ru 4.26 5.89 20.49; Ru -1.42 13.31 20.49; Ru -4.25 9.38 20.51"}}, "notes_on_the_results": {"doubts": ["In this stack, the film didn't keep its starting state throughout. Its middle turned polar."]}, "run_times": ["r²SCAN+rVV10 relaxation of the film's bulk crystal in VASP, 2 runs (12 atoms): 286 to 608 s each on 32 vCPUs (AMD EPYC).", "r²SCAN+rVV10, PBEsol, LDA, RPBE, TASK band edges of the film's bulk crystal in VASP, 2 runs (12 atoms): 91 to 92 s each on 32 vCPUs (AMD EPYC).", "HSE06 band edges of the film's bulk crystal in VASP, 2 runs (12 atoms): 2,387 to 3,294 s each on 32 vCPUs (AMD EPYC).", "r²SCAN+rVV10 Berry phases and PBEsol optical permittivity of the film's bulk crystal in VASP (12 atoms): 736 s on 32 vCPUs (AMD EPYC).", "r²SCAN+rVV10 relaxation of an electrode's bulk crystal in VASP (2 atoms): 217 s on 16 vCPUs (AMD EPYC).", "search for an interface's structure with the learned potential PET-MAD, 4 runs (150 atoms): 725 to 977 s each on 32 vCPUs (AMD EPYC, Intel Xeon).", "first relaxation of a capacitor with the learned potential PET-MAD, 16 runs (186 to 222 atoms): 12 to 83 s each on 8 vCPUs (AMD EPYC, Intel Xeon).", "r²SCAN+rVV10 relaxation of a capacitor in VASP, with steps from PET-MAD, 18 runs (186 to 222 atoms): 3,231 to 17,583 s each on 32 vCPUs (AMD EPYC, Intel Xeon).", "r²SCAN+rVV10 single point of a capacitor in VASP, with Bader charges by critic2, 2 runs (222 atoms): 2,381 to 4,221 s each on 32 vCPUs (AMD EPYC, Intel Xeon).", "PBEsol, LDA, RPBE single points of a capacitor in VASP, 2 runs (222 atoms): 3,001 to 3,281 s each on 32 vCPUs (AMD EPYC, Intel Xeon).", "PBEsol single point of a capacitor in VASP, 2 runs (222 atoms): 1,341 to 1,804 s each on 32 vCPUs (AMD EPYC, Intel Xeon).", "r²SCAN+rVV10 single point of a capacitor with spin in VASP, 2 runs (222 atoms): 6,692 to 11,143 s each on 32 vCPUs (AMD EPYC).", "TASK single point of a capacitor in VASP, 2 runs (222 atoms): 3,950 to 4,082 s each on 32 vCPUs (AMD EPYC).", "r²SCAN+rVV10 band edges and Berry phase of a crystal that repeats the film's middle in VASP, 2 runs (12 atoms): 87 to 115 s each on 32 vCPUs (AMD EPYC)."]}